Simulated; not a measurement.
{"property": "ideal tensile strength", "host": "TiN", "host_structure": "rock-salt", "load": "tension along [1 0 0]", "guest": "S on 1 of 8 N sites", "cell": "Ti8N7S", "series": ["The ideal strength of rock-salt TiN in tension along [1 0 0], with a guest on 1 of 8 N sites", "The ideal strength of rock-salt TiN in tension along [1 0 0], by its share of S on N sites"], "definition": "The crystal is stretched along [1 0 0], which is z, with its atoms and the other five stresses relaxed. The x axis is along [0 1 0]. The guests form an ordered, neutral superlattice, whether or not so much would dissolve. Its planes of guests can set the peak, so a random solution's strength may be quite different. The ideal strength is the first peak of the true stress against the engineering strain, along a path that keeps the cell's periodicity and the symmetry that the load leaves. It is an upper bound for a crystal with no defects, and real ones usually fail far below it.", "method": "r²SCAN, PBEsol and RPBE each relaxed the crystal and followed its own path, in VASP 6.6.1 (a patched build), in a cell of 16 atoms with 729 k-points and Methfessel–Paxton smearing of 0.2 eV. All values are from plane waves to 600 eV and the PAW datasets Ti_sv_GW, N_GW_new and S_h. Stresses were corrected for the basis's Pulay stress. An optimiser of ours relaxed whatever the load's symmetry leaves free, until what was left should change the stress by about 1% or 0.02 GPa, though a point, even the peak, can be some 6% high where the crystal is about to give way. The highest point was then nudged, within that symmetry, and relaxed again more tightly. A fall of under 2% or 0.12 GPa isn't counted as a peak. The peak is the highest calculated point, so its strain can be off by half a step, and its stress can be about 2% low. The runs had no spin, and at the highest stress a start from parallel moments found no lower state. With no load, the cell was also relaxed from a shake, which found nothing over 0.015 eV lower. The pure host that it's compared with was followed in the same supercell, with only the symmetry of the guest's site, so that it too can give way by a soft phonon that those allow. The pure host's path, on its own usual k-mesh, was tested near its highest stress, and further back if it was unstable there. The test took the phonons by finite displacements (Phonopy), at the 16 wavevectors of a supercell of 32 atoms with 216 k-points, and long waves in every direction from the elastic constants under that stress. It misses instabilities at other wavevectors, and any that has healed by that strain. Wavevectors are in the conventional cell's reciprocal vectors. There is no spin–orbit coupling, zero-point motion or temperature.", "known_errors": "Values of this sort haven't been checked against measurements. In a sample of cases, a finer k-mesh with less smearing moved most peaks by under 1%, but several metals' by up to 7%. Where a curve pauses, the mesh can also decide whether that pause counts as the first peak, and so change the value severalfold. Single points in a second code, our DFT code, on the same structures gave most peak stresses within 2%, and all over 1 GPa within 6%. A metal's first slope is less certain than its peak. In tests of a metal with a guest, the finer mesh moved changes from the pure host of under 20% by up to 2 percentage points, so a smaller change means little.", "peak_stress_GPa": {"r2SCAN": 29.4, "PBEsol": 30.9, "RPBE": 24.4}, "strain_at_the_peak_percent": {"r2SCAN": 15.0, "PBEsol": 15.0, "RPBE": 15.0}, "how_the_path_ends": {"r2SCAN, PBEsol and RPBE": "The stress passes through a smooth peak."}, "earlier_instability": "Whether a distortion that the path forbids sets in earlier wasn't tested. In r²SCAN, in the pure host, the path becomes unstable at about 7.6% strain and 28.1 GPa, which is 83% of its highest stress of 34.1 in its own cell, by a soft phonon at q = (0.5, 0, -0.5). So the guest's cell may not reach its peak either.", "pure_host_peak_stress_on_the_same_k_points_GPa": {"r2SCAN": 31.8, "PBEsol": 33.2, "RPBE": 26.4}, "agreement_on_the_change": "The methods agree on the sign. They span 0.7 percentage points, or 9% of their mean size.", "unstrained_crystal": {"space_group": "Fm-3m (225)", "conventional_cell_to_which_the_indices_refer_as_a_mean_over_the_supercell": {"r2SCAN": {"a_ang": 4.337}, "PBEsol": {"a_ang": 4.305}, "RPBE": {"a_ang": 4.38}}, "volume_that_the_guest_adds_good_to_about_1_r2SCAN_ang3": 11.6, "structure_r2SCAN": {"cell_ang": [[4.337, 4.337, 0.0], [-4.337, 0.0, 4.337], [0.0, -4.337, 4.337]], "atoms_ang": ["Ti 0.000 0.000 0.000", "Ti 2.168 -0.183 2.168", "N 0.000 -2.168 4.337", "Ti -0.183 2.168 2.168", "N -2.168 0.000 4.337", "Ti -2.168 -2.168 4.519", "N 0.000 0.000 6.505", "Ti 2.168 2.168 -0.183", "N 0.000 0.000 2.168", "Ti 0.183 -2.168 2.168", "N 2.168 0.000 4.337", "Ti -2.168 0.183 2.168", "N 0.000 2.168 4.337", "Ti 0.000 0.000 4.337", "N -2.168 -2.168 6.505", "S 2.168 2.168 2.168"]}}, "path_r2SCAN": {"columns": ["strain_percent", "stress_GPa", "energy_meV_per_atom", "volume_change_percent", "strain_along_x_percent", "strain_along_y_percent", "the_Ti–S_bond_that_stretches_most_ang"], "rows": ["0.0 | 0.0 | 0.0 | 0.0 | 0.0 | 0.0 | 2.351", "1.0 | 4.88 | 1.6 | 0.7 | -0.2 | -0.2 | 2.377", "2.5 | 11.2 | 9.4 | 1.7 | -0.4 | -0.4 | 2.417", "5.0 | 19.5 | 34.1 | 3.4 | -0.7 | -0.7 | 2.484", "7.5 | 25.3 | 69.6 | 5.2 | -1.1 | -1.1 | 2.551", "10.0 | 28.3 | 111.7 | 6.8 | -1.5 | -1.5 | 2.616", "12.5 | 29.2 | 156.2 | 8.4 | -1.8 | -1.8 | 2.678", "15.0 | 29.4 | 201.1 | 10.0 | -2.2 | -2.2 | 2.747", "17.5 | 29.2 | 245.8 | 11.8 | -2.5 | -2.5 | 2.819", "20.0 | 28.7 | 289.8 | 13.5 | -2.8 | -2.8 | 2.899"]}, "path_PBEsol_strain_percent_and_stress_GPa": "0.0 -0.01; 1.0 5.16; 2.5 11.9; 5.0 20.7; 7.5 26.8; 10.0 29.7; 12.5 30.6; 15.0 30.9; 17.5 30.7; 20.0 30.0", "path_RPBE_strain_percent_and_stress_GPa": "0.0 0.0; 1.0 4.25; 2.5 9.75; 5.0 16.9; 7.5 21.6; 10.0 23.7; 12.5 24.3; 15.0 24.4; 17.5 24.2; 20.0 23.6", "at_the_highest_stress_r2SCAN": {"space_group": "I4/mmm (139)", "stresses_xx_yy_zz_yz_xz_xy_GPa_tension_positive": [-0.01, -0.01, 29.4, 0.0, 0.0, 0.0], "bonds_in_the_cell_with_their_lengths_unstrained_and_here_ang": ["2 Ti–S: 2.35 to 2.75", "4 Ti–N: 2.17 to 2.49", "8 Ti–N: 2.18 to 2.50", "2 Ti–N: 1.99 to 2.24", "8 Ti–N: 2.18 to 2.14", "4 Ti–S: 2.35 to 2.30", "8 Ti–N: 2.18 to 2.13", "8 Ti–N: 2.17 to 2.12", "4 Ti–N: 1.99 to 1.94"], "structure": {"cell_ang": [[4.242, 4.242, 0.0], [-4.242, 0.0, 4.987], [0.0, -4.242, 4.987]], "atoms_ang": ["Ti 0.000 0.000 0.000", "Ti 2.121 -0.180 2.494", "N 0.000 -2.121 4.987", "Ti -0.180 2.121 2.494", "N -2.121 0.000 4.987", "Ti -2.121 -2.121 5.241", "N 0.000 0.000 7.481", "Ti 2.121 2.121 -0.254", "N 0.000 0.000 2.494", "Ti 0.180 -2.121 2.494", "N 2.121 0.000 4.987", "Ti -2.121 0.180 2.494", "N 0.000 2.121 4.987", "Ti 0.000 0.000 4.987", "N -2.121 -2.121 7.481", "S 2.121 2.121 2.494"]}}, "run_times": ["r²SCAN relaxation of the crystal, in VASP, 2 runs (2 atoms): 29 to 165 s each on 16 vCPUs (AMD EPYC).", "r²SCAN relaxations of the crystal with its guest, in VASP (16 atoms): 1,791 s on 32 vCPUs (Intel Xeon).", "r²SCAN relaxations along the path, in VASP, 8 runs (16 atoms): 880 to 1,695 s each on 32 vCPUs (AMD EPYC, Intel Xeon).", "r²SCAN relaxations along the path, in VASP (2 atoms): 440 s on 16 vCPUs (AMD EPYC).", "r²SCAN phonons and stiffness of the unstrained crystal, in VASP (32 atoms): 1,745 s on 32 vCPUs (AMD EPYC).", "r²SCAN phonons and stiffness of the strained crystal, in VASP, 3 runs (32 atoms): 2,077 to 3,383 s each on 32 vCPUs (AMD EPYC, Intel Xeon).", "r²SCAN relaxation of the crystal, in VASP (16 atoms): 159 s on 32 vCPUs (AMD EPYC).", "r²SCAN single point at the peak, and a trial of moments, in VASP (16 atoms): 660 s on 32 vCPUs (Intel Xeon).", "PBEsol relaxation of the crystal, in VASP, 2 runs (16 atoms): 226 to 317 s each on 32 vCPUs (Intel Xeon).", "PBEsol relaxations along the path, in VASP, 5 runs (16 atoms): 886 to 1,485 s each on 32 vCPUs (AMD EPYC, Intel Xeon).", "RPBE relaxation of the crystal, in VASP, 2 runs (16 atoms): 172 to 349 s each on 32 vCPUs (AMD EPYC).", "RPBE relaxations along the path, in VASP, 6 runs (16 atoms): 737 to 1,354 s each on 32 vCPUs (AMD EPYC, Intel Xeon)."]}